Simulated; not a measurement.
{"property": "nucleation of a metal on a surface: a small cluster, flat against heaped", "metal": "Re", "atoms": 2, "substrate": "bare MgO(100)", "series": ["Re clusters on bare MgO(100), by the number of atoms", "Clusters of 2 atoms on bare MgO(100), by the metal", "Clusters of 2 Re atoms, by the substrate"], "slab": "The slab was cut from the bulk crystal, with 3 planes, of which the lowest is held. Its back is bare and relaxed. Its cell has 96 atoms.", "method": "Plane-wave PAW DFT, with a dipole correction, a 2×2 k-mesh shifted off Γ and 0.03 eV of Gaussian smearing, from which the energies are extrapolated to none. r²SCAN+rVV10 (cutoff 570 eV) chose the structures. PBEsol (510 eV) and rev-vdW-DF2 (510 eV) relaxed those again wherever they give a value, with no wider search. All are on r²SCAN+rVV10's lattice. HSE06+D3(BJ) (510 eV) gives single points on r²SCAN+rVV10's structures. In the DFT code each final energy had a search for lower electronic states with collinear spins, which doesn't try every magnetic order. There is no spin–orbit, zero-point or thermal term, and no vibrations were calculated. The free atom is in each method's lowest state, which needn't be the real atom's.", "search": "The learned potentials PET-MAD-S v1.6.0 and PET-OMat-S v1.0.0 (with D3) and a third one relaxed 350 random, grown and altered starts, and any that split or came within 4.3 Å of its periodic image was dropped. r²SCAN+rVV10 at 450 eV on a 1×1 k-mesh shifted off Γ began to relax 8 of their low structures, and went on with 1, of which 1 had the full settings. A potential also chose some of the relaxations' steps, but every structure here ends on DFT's own forces (at most 0.06 eV/Å, or 0.08 in the other relaxed methods).", "definitions": "A cluster is heaped if an atom sits on top of others, or stands over 1.2 Å above one and clearly further from the slab, so an upright one counts. Any other is called flat, and can be tilted, puckered or even three-dimensional. Either may be a saddle. One under which a bond of the slab has parted counts apart, as reacted. Reactions, alloying and defects weren't searched for. But for their difference, the energies are of the lower of flat and heaped, and a positive binding is a gain.", "known_errors": "This method missed our own marks against measurements. In r²SCAN+rVV10, dimers' binding on metals had a median error of 47% (0.09 eV; always guessing the measured median gives 34%), too strong in 6 of 14, with the right sign in 10 of 11 changes over 0.1 eV. Lone atoms' binding, nearly all on metals, had a median error of 26% (0.53 eV; always guessing the measured median gives 15%), too strong in 21 of 26, with the right sign in 48 of 62 changes over 0.1 eV. Whether the flat cluster of six is the lower gave the observed wetting in 50 of 59 pairs, and wrongly said 'wets' in 9 and 'does not wet' in 0, while guessing that metals alone are wetted gets 50. No nitride, silica or passivated face was among these. A search of twice the effort from another seed, on 25 random pairs of this sort, ended over 0.1 eV lower for 8 of 129 structures and as much higher for 1 (by at most 1.2 eV, or 11% of that one's binding against free atoms). It found 6 forms that the first hadn't, and missed 3. With a denser mesh (and a metal one layer thicker) or a wider sheet, the binding per atom of 12 clusters of four against free atoms moved by at most 0.09 eV (2%). Heaped less flat moved by at most 0.11 eV (10% of its mean size), but for one case whose new search missed the lowest heap, by 2.0 eV.", "energies_eV": {"binding per atom, against lone adatoms": {"r²SCAN+rVV10": 1.68, "PBEsol": 2.18, "rev-vdW-DF2": 2.03, "HSE06+D3(BJ)": 1.52}, "binding of the last atom, against a lone adatom": {"r²SCAN+rVV10": 3.37, "PBEsol": 4.36, "rev-vdW-DF2": 4.06, "HSE06+D3(BJ)": 3.04}, "energy per atom over the bulk metal": {"r²SCAN+rVV10": 5.13, "PBEsol": 5.37, "rev-vdW-DF2": 5.1}, "binding per atom, against free atoms": {"r²SCAN+rVV10": 2.83, "PBEsol": 3.42, "rev-vdW-DF2": 2.98, "HSE06+D3(BJ)": 2.57}}, "agreement_on_the_sign": {"binding per atom, against lone adatoms": "all 4 methods agree"}, "forms_not_found": {"heaped": "The potentials' search gave no heaped structure, so DFT tried none."}, "structures_in_r²SCAN+rVV10": {"surface_cell_ang": [[11.87, 0.0], [0.0, 11.87]], "flat": {"shape": "a line", "raised_atoms": 0, "distances_between_neighbours_ang": [2.14], "each_atom's_nearest_in_the_slab_ang": ["O 2.12", "O 2.13"], "heights_over_the_clean_slab's_highest_atom_but_H_ang": [2.15, 2.15], "largest_move_of_a_slab_atom_but_H_ang": 0.16, "bader_charge_e": -0.29, "atoms'_Hirshfeld_moments_muB": [1.8, -1.8], "moment_of_the_cell_muB": 0.0, "highest_filled_and_lowest_empty_level_on_the_mesh_from_the_vacuum_eV": [-4.28, -2.81], "binding_within_the_cluster_lifted_off_and_frozen_eV": 3.03, "binding_of_that_frozen_cluster_to_the_slab_eV": 2.62, "distance_to_its_periodic_image_ang": 9.7, "atoms_from_its_middle_ang": ["Re -0.05 -1.07 0.00", "Re 0.05 1.07 0.00"], "nearest_slab_atoms_ang": ["O 0.01 -1.55 -2.07", "O 0.00 1.55 -2.07", "Mg 1.64 0.00 -2.14", "Mg -1.64 0.00 -2.14", "Mg -1.54 -3.02 -2.18", "Mg 1.54 3.02 -2.18", "Mg 1.54 -3.02 -2.16", "Mg -1.54 3.02 -2.16"]}}, "states_in_HSE06+D3(BJ)": {"flat": {"moment_of_the_cell_muB": 0.0, "highest_filled_and_lowest_empty_level_on_the_mesh_from_the_vacuum_eV": [-4.41, -2.49]}, "clean slab": {"band_edges_from_the_vacuum_on_a_2x2_mesh_through_Gamma_eV": [-6.11, -1.22]}}, "lone_adatom": {"binding_against_the_free_atom_eV": {"r²SCAN+rVV10": 1.14, "PBEsol": 1.24, "rev-vdW-DF2": 0.95, "HSE06+D3(BJ)": 1.05}, "in_r²SCAN+rVV10": {"each_atom's_nearest_in_the_slab_ang": ["O 1.89"], "heights_over_the_clean_slab's_highest_atom_but_H_ang": [1.95], "largest_move_of_a_slab_atom_but_H_ang": 0.13, "bader_charge_e": -0.27, "atoms'_Hirshfeld_moments_muB": [2.8], "moment_of_the_cell_muB": 3.0, "highest_filled_and_lowest_empty_level_on_the_mesh_from_the_vacuum_eV": [-3.55, -2.33]}}, "free_atom's_unpaired_electrons": {"r²SCAN+rVV10": 5.0, "PBEsol": 5.0, "rev-vdW-DF2": 5.0, "HSE06+D3(BJ)": 5.0}, "bulk_metal_cohesive_energy_eV": {"r²SCAN+rVV10": 7.96, "PBEsol": 8.79, "rev-vdW-DF2": 8.08}, "clean_slab_in_r²SCAN+rVV10": {"band_edges_from_the_vacuum_on_a_2x2_mesh_through_Gamma_eV": [-5.46, -1.36]}, "run_times": ["relaxations with a learned potential, and not DFT, 4 runs (97 to 98 atoms): 2 to 8 s each on one shared H100.", "search for a cluster's structures on the learned potential PET-MAD-S v1.6.0, 2 runs (97 to 98 atoms): 206 to 519 s each on 8 vCPUs (AMD EPYC).", "search for a cluster's structures on the learned potential PET-OMat-S v1.0.0, 2 runs (97 to 98 atoms): 110 to 221 s each on 8 vCPUs (AMD EPYC, Intel Xeon).", "r²SCAN+rVV10 points of a first look at a cluster, in the DFT code, 3 runs (97 to 98 atoms): 13 to 24 s each on one H100.", "r²SCAN+rVV10 points of a first look at a cluster (first steps chosen on PET-MAD-S v1.6.0, corrected to them), in the DFT code, 3 runs (97 to 98 atoms): 21 to 29 s each on one H100.", "r²SCAN+rVV10 points of a first look at a cluster (first steps chosen on PET-OMat-S v1.0.0, corrected to them), in the DFT code, 5 runs (97 to 98 atoms): 20 to 38 s each on one H100.", "r²SCAN+rVV10 points that relax a cluster (first steps chosen on PET-MAD-S v1.6.0, corrected to them), in the DFT code, 2 runs (97 to 98 atoms): 22 to 26 s each on one H100.", "r²SCAN+rVV10 points that relax a cluster, with the search for lower states (first steps chosen on PET-MAD-S v1.6.0, corrected to them), in the DFT code, 2 runs (97 to 98 atoms): 32 to 47 s each on one H100.", "PBEsol points that relax a cluster, with the search for lower states (first steps chosen on PET-MAD-S v1.6.0, corrected to them), in the DFT code, 2 runs (97 to 98 atoms): 29 to 45 s each on one H100.", "rev-vdW-DF2 points that relax a cluster, with the search for lower states (first steps chosen on PET-MAD-S v1.6.0, corrected to them), in the DFT code, 2 runs (97 to 98 atoms): 29 to 32 s each on one H100.", "HSE06+D3(BJ) single point of a cluster on its slab, with the search for lower states, in the DFT code, 2 runs (97 to 98 atoms): 52 to 68 s each on one H100.", "r²SCAN+rVV10 single points of a cluster lifted off its slab, with the search for lower states, in the DFT code (2 atoms): 17 s on one H100.", "r²SCAN+rVV10 relaxation of a clean slab (96 atoms): 110 s on 16 vCPUs (AMD EPYC).", "test of whether clusters break a slab's bonds, on the learned potential PET-MAD-S v1.6.0 (100 atoms): 111 s on 4 vCPUs (Intel Xeon).", "test of whether clusters break a slab's bonds, on the learned potential PET-OMat-S v1.0.0 (100 atoms): 103 s on 4 vCPUs (Intel Xeon).", "drawing of a cluster's random starts, 14 runs (97 to 102 atoms): 2 to 4 s each on 4 vCPUs (AMD EPYC, Intel Xeon).", "PBEsol relaxation of a clean slab, 2 runs (96 atoms): 14 to 66 s each on 16 vCPUs (AMD EPYC).", "rev-vdW-DF2 relaxation of a clean slab, 2 runs (96 atoms): 28 to 109 s each on 16 vCPUs (AMD EPYC).", "r²SCAN+rVV10 single point of a clean slab, with the search for lower states, in the DFT code (96 atoms): 92 s on 16 vCPUs (AMD EPYC).", "r²SCAN+rVV10 states of a free atom in the DFT code (1 atoms): 43 s on 8 vCPUs (AMD EPYC).", "r²SCAN+rVV10 relaxation of a bulk metal in the DFT code (2 atoms): 18 s on 8 vCPUs (AMD EPYC).", "r²SCAN+rVV10 single point of a clean slab, for its band edges, in the DFT code (96 atoms): 9 s on one H200.", "PBEsol single point of a clean slab, with the search for lower states, in the DFT code (96 atoms): 52 s on 16 vCPUs (AMD EPYC).", "PBEsol states of a free atom in the DFT code (1 atoms): 14 s on 8 vCPUs (AMD EPYC).", "PBEsol relaxation of a bulk metal in the DFT code (2 atoms): 11 s on 8 vCPUs (AMD EPYC).", "rev-vdW-DF2 single point of a clean slab, with the search for lower states, in the DFT code (96 atoms): 68 s on 16 vCPUs (AMD EPYC).", "rev-vdW-DF2 states of a free atom in the DFT code (1 atoms): 25 s on 8 vCPUs (AMD EPYC).", "rev-vdW-DF2 relaxation of a bulk metal in the DFT code (2 atoms): 15 s on 8 vCPUs (AMD EPYC).", "HSE06+D3(BJ) single point of a clean slab, with the search for lower states, in the DFT code (96 atoms): 44 s on one H200.", "HSE06+D3(BJ) states of a free atom in the DFT code (1 atoms): 29 s on 8 vCPUs (AMD EPYC).", "HSE06+D3(BJ) single point of a clean slab, for its band edges, in the DFT code (96 atoms): 10 s on one H100."]}